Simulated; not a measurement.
{"series": "Local modes of an interstitial H paired with another defect, in fluorite CaF₂", "what_changes": "the partner, with the pair's charge", "about": "These values are gathered from the members' own records, and the series may have further members that aren't given here. A pair of members is compared in the methods that have both. The methods disagree on it if two put it in opposite orders, each by more than any stated margin, and it's otherwise too close to tell if one is within that margin. Signs are counted likewise. A percentage is null where the mean size is within the margin. Agreement between methods doesn't show that they're right.", "quantities": [{"quantity": "the harmonic wavenumber of the highest local vibrational mode of the defect's light atoms and their neighbours, in cm⁻¹", "methods_and_checks": ["Plane-wave PAW DFT in VASP, by finite displacements, in cells of 64 to 224 sites. Each method relaxes the defect itself, on one fixed lattice. A mode counts as local only outside the host's phonon bands, so a defect with none may still vibrate faster than one whose mode lies in a gap between them. Another method's value is for the mode that is highest in r²SCAN, though it may not be that method's own highest. It's r²SCAN's value times their ratio, which may be from a smaller cell or fewer k-points. A small v is a vacancy. For modes of H, r²SCAN passed a check against 43 measured lines, mostly stretches, in Si, Ge, III–V and II–VI compounds and oxides. Taking the anharmonic fundamental where one is given, it was 3.3% off on average and 12% at worst, and its changes between defects in one host were 15% off, with the right sign in all 61 that were over 3%. Ten of those stretches have only a harmonic value, which was 5% too high on average. With the same anharmonic shifts, HSE06 was about 4% off (mostly too high), PBEsol 6% (mostly too low) and RPBE 3%."], "members": [{"member": "v_Ca–H_i(-1)", "note": "In r²SCAN it lies 223% above the host's phonon bands. The light atom with the largest share is H (97%), which is nearest to F at 1.14 Å and F at 1.16 Å.", "r²SCAN": 1421.0, "HSE06": 1451.0, "PBEsol": 1380.0, "RPBE": 1395.0}, {"member": "v_F–H_i(0)", "note": "In r²SCAN it lies 118% above the host's phonon bands. The light atom with the largest share is H (98%), which is nearest to Ca at 2.35 Å and Ca at 2.36 Å. The H is substitutional.", "r²SCAN": 956.0, "HSE06": 955.0, "PBEsol": 912.0, "RPBE": 961.0}, {"member": "H_i–H_i(0)", "note": "In r²SCAN it lies 935% above the host's phonon bands. The light atom with the largest share is H (50%), which is nearest to H at 0.73 Å and Ca at 2.54 Å.", "r²SCAN": 4548.0, "HSE06": 4578.0, "PBEsol": 4279.0, "RPBE": 4533.0}, {"member": "O_F–H_i(0)", "note": "In r²SCAN it lies 752% above the host's phonon bands. The light atom with the largest share is H (94%), which is nearest to O at 0.96 Å and Ca at 2.33 Å.", "r²SCAN": 3743.0, "HSE06": 3827.0, "PBEsol": 3621.0, "RPBE": 3684.0}, {"member": "F_i–H_i(0)", "note": "In r²SCAN it lies 496% above the host's phonon bands. The light atom with the largest share is H (94%), which is nearest to F at 0.99 Å and Ca at 2.43 Å.", "r²SCAN": 2619.0, "HSE06": 2688.0, "PBEsol": 2420.0, "RPBE": 2531.0}, {"member": "Na_Ca–H_i(0)", "note": "In r²SCAN it lies 263% above the host's phonon bands. The light atom with the largest share is H (96%), which is nearest to F at 1.13 Å and F at 1.13 Å.", "r²SCAN": 1595.0, "HSE06": 1612.0, "PBEsol": 1745.0, "RPBE": 1651.0}, {"member": "Y_Ca–H_i(0)", "note": "In r²SCAN it lies 145% above the host's phonon bands. The light atom with the largest share is H (97%), which is nearest to Y at 2.21 Å and F at 2.35 Å.", "r²SCAN": 1075.0, "HSE06": 1068.0, "PBEsol": 1029.0, "RPBE": 1075.0}, {"member": "La_Ca–H_i(0)", "note": "In r²SCAN it lies 151% above the host's phonon bands. The light atom with the largest share is H (98%), which is nearest to La at 2.30 Å and F at 2.41 Å.", "r²SCAN": 1102.0, "HSE06": 1097.0, "PBEsol": 1057.0, "RPBE": 1096.0}], "agreement": {"margin": 10.0, "all methods": {"on_each_member's_sign": {"agree": 8, "disagree": 0}, "on_each_pair's_order": {"agree": 28, "disagree": 0}}, "HSE06 against r²SCAN": {"on_each_member's_sign": {"agree": 8, "disagree": 0}, "on_each_pair's_order": {"agree": 28, "disagree": 0}, "mean_difference": 27.1, "mean_absolute_difference_as_percent_of_the_mean_size": 1.4, "mean_absolute_difference_in_changes_between_members_as_percent_of_their_mean_size": 2.6}, "PBEsol against r²SCAN": {"on_each_member's_sign": {"agree": 8, "disagree": 0}, "on_each_pair's_order": {"agree": 28, "disagree": 0}, "mean_difference": -77.0, "mean_absolute_difference_as_percent_of_the_mean_size": 5.4, "mean_absolute_difference_in_changes_between_members_as_percent_of_their_mean_size": 9.2}, "RPBE against r²SCAN": {"on_each_member's_sign": {"agree": 8, "disagree": 0}, "on_each_pair's_order": {"agree": 28, "disagree": 0}, "mean_difference": -16.6, "mean_absolute_difference_as_percent_of_the_mean_size": 1.5, "mean_absolute_difference_in_changes_between_members_as_percent_of_their_mean_size": 3.3}}}]}